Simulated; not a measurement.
{"formula": "Mo2N", "space_group": "P6_3/mmc", "property": "Bader charges", "method": {"name": "r²SCAN, with Bader's analysis of the density", "program": "our DFT code", "known_error": "In our tests on over 100 crystals, our DFT code's and VASP's mean charges of an element differed by 0.01 e in the median, and by about 0.3 e at most, in perchlorates, where our DFT code's match a calculation with all the electrons."}, "notes": ["A Bader charge is not an oxidation state: in a salt it's usually smaller, and in an alloy it also counts how the atoms share the space.", "Our own script averages the atoms' charges, and gives any maximum of the density on a bond between two like atoms of a non-metal or metalloid to those atoms.", "Electrons between the atoms, as in an electride, count as an atom's unless the density has a maximum there."], "values": {"mean_charges_e": {"Mo": 0.7, "N": -1.41}, "mean_basin_volumes_Å3": {"Mo": 13.6, "N": 8.9}}, "structure": {"cell": {"a": 2.856, "c": 10.208}, "sites": [["Mo", "4f", "1/3", "2/3", 0.6128], ["N", "2c", "1/3", "2/3", 0.25]], "relaxed_in": "r²SCAN", "starting_structure": "a guess, made by putting other elements into another crystal's structure, and relaxing or resizing it with learned potentials"}, "ground_state": {"method": "r²SCAN", "program": "our DFT code", "energy_above_hull_meV_per_atom": 19, "magnetic_order": "none"}, "run_times": {"this_property": ["Our DFT code, r²SCAN single point with Bader charges (6 atoms, 1,445 k-points): 6 s on 4 vCPUs (AMD EPYC)."]}}